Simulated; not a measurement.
{"material": "R3m BaTiO₃(11-20) on P6₃mc InN(11-20)", "family": "junctions of semiconductors and insulators", "design": {"substrate": "InN", "film": "BaTiO3 R3m", "fit": 1}, "method": "One abrupt interface between two stoichiometric slabs in vacuum, at 0 K, with the film strained to the substrate. Indices are on the axes of each space group's standard setting. Each crystal was relaxed beforehand in r²SCAN+rVV10 in VASP. The learned potential PET-MAD ranked its faces and endings, and with D3 chose the arrangement, and but for magnetic metals and some other magnets set the film's thinning and inner displacements and each slab's far face, which DFT holds as they are. r²SCAN+rVV10 in our DFT code (PAW, 480 eV, dipole correction) relaxed up to 6 Å on each side of the interface, and the same atoms of each slab alone, for up to three pairs of endings. The values are those of the pair with the highest work of separation less the cost of its two cuts, which is the potential's less what the bare slabs gain in DFT. Band edges are those of the unstrained bulk crystals in HSE06, plus any spin–orbit shift from r²SCAN in VASP, lined up by the atoms' potentials in each slab's middle, and followed to the interface along any field there.", "check_against_measurements": {"summary": "The valence offsets were compared with published measurements on 103 pairs, whatever face was measured, and the conduction offsets on 40, many of them derived from measured gaps. They were 0.91 and 0.93 eV off (root mean square). Half of the valence offsets were within 0.38 eV, but 19 missed by over 1 eV, and the worst by 3.9 eV. Sorted afterwards, those with a face that is said to be made neutral by a partly filled plane, or with a warning of a field, did no better than predicting no change, and those with a gap of over 6 eV were about 1.2 eV off. The work and the dipole are unchecked. About a fifth of the library was added after this comparison: most of its magnets, ordered alloys and semimetals, every crystal of over 24 atoms, and those with Pr, Nd or a noble gas.", "properties": {"valence offset": {"bar": "missed, with a mean error in a change of 0.92 eV, against a bar of 0.35 and 1.76 for predicting no change", "least_change_taken_as_resolved": "0.95 eV"}, "conduction offset": {"bar": "missed, with a mean error in a change of 0.70 eV, against a bar of 0.35 and 1.42 for predicting no change", "least_change_taken_as_resolved": "0.95 eV"}}}, "warnings": ["Nothing tests how far the two crystals would react in time, or whether this interface could be grown. Other faces, endings or oxygen contents can give very different values."], "caution": "Some of these results are doubtful; see the notes after them.", "substrate": {"formula": "InN", "space_group": "P6_3mc", "lattice_lengths_A": [3.54, 3.54, 5.723], "face": "(11-20)", "cells_in_the_ending": 1, "outer_planes_before_relaxing": "In₂N₂, In₂N₂ at 1.8 Å", "on_the_relaxed_bare_face": "each element's outermost atom lies at a depth of 0.0 Å for N and 0.2 Å for In", "hse06_gap_eV": 0.68, "r2scan_rvv10_gap_without_spin_orbit_coupling_eV": 0.04, "spin_orbit_coupling_included": true, "bare_ionisation_energy_eV": 5.96, "bare_electron_affinity_eV": 5.27}, "film": {"formula": "BaTiO3", "space_group": "R3m", "lattice_lengths_A": [5.654, 5.654, 6.944], "face": "(11-20)", "cells_in_the_ending": 1, "outer_planes_before_relaxing": "O, BaTiO at 1.4 Å, O₂ at 2.8 Å (the cut goes through a plane of O₂, and leaves it partly filled, with O)", "on_the_relaxed_bare_face": "each element's outermost atom lies at a depth of 0.0 Å for O, 1.0 Å for Ba and 1.2 Å for Ti", "note": "The lattice lengths are the unstrained crystal's, and the bare levels the strained film's.", "hse06_gap_eV": 3.67, "r2scan_rvv10_gap_without_spin_orbit_coupling_eV": 2.6, "spin_orbit_coupling_included": true, "bare_ionisation_energy_eV": 7.14, "bare_electron_affinity_eV": 3.47}, "fit": "3 cells of BaTiO₃(11-20) on 2 of InN(11-20), with [1-102] along [0001], in 70.2 Å² and 209 atoms; the film is strained by +2.2% and +1.0% in the plane and −0.5% along its normal", "values": {"valence_offset_eV": -2.08, "conduction_offset_eV": 0.9, "work_of_separation_J_per_m2": 1.27, "shortest_distance_across_A": 2.1, "interface_dipole_eV": -0.9, "alignment": "straddling (type I), with the lower conduction edge in InN and the higher valence edge in InN"}, "standard_errors": {}, "definitions": {"valence_offset_eV": "The film's valence edge less the substrate's.", "conduction_offset_eV": "The film's conduction edge less the substrate's.", "work_of_separation_J_per_m2": "The energy to part the interface into two relaxed slabs, with the film still strained.", "shortest_distance_across_A": "The shortest distance between an atom of the substrate and one of the film.", "interface_dipole_eV": "How far joining raises the film's levels against the substrate's, from where a common vacuum level puts them."}, "search": ["the learned potential PET-MAD, with D3's dispersion, relaxed 32 placings, and has a work of separation of 1.19 J/m² for this one", "InN ends, before relaxing and in one cell of its face, in In₂N₂, In₂N₂ at 1.8 Å", "BaTiO₃ ends, before relaxing and in one cell of its face, in O, BaTiO at 1.4 Å, O₂ at 2.8 Å (the cut goes through a plane of O₂, and leaves it partly filled, with O)"], "other_endings": [], "bonding": "shortest distance across 2.10 Å (O–In, the film's atom first); contacts within 1.17 times their covalent radii and 0.7 Å of both atoms' shortest: O–In 5.7 per nm² at 2.10–2.30 Å, Ti–N 1.4 per nm² at 2.64 Å, Ba–N 5.7 per nm² at 2.72–3.26 Å", "structure": {"cell_A": [[5.723, 0.0, 0.0], [0.0, 12.264, 0.0], [0.0, 0.0, 56.0]], "symbols": "In In N N In In N N In In N N In In N N In In N N In In N N In In N N In In N N In In N N In In N N In In N N In In N N In In N N In In N N In In N N In In N N In In N N In In N N In In N N In In N N In In N N In In N N In In N N In In N N In In N N In In N N O Ba Ti O O O Ba Ti O O O Ba Ti O O O Ba Ti O O O Ba Ti O O O Ba Ti O O O Ba Ti O O O Ba Ti O O O Ba Ti O O O Ba Ti O O O Ba Ti O O O Ba Ti O O O Ba Ti O O O Ba Ti O O O Ba Ti O O O Ba Ti O O O Ba Ti O O O Ba Ti O O O Ba Ti O O O Ba Ti O O O Ba Ti O O", "substrate_atoms": 104, "positions_from_the_learned_potential_A": [[5.6, 3.88, 7.3], [2.74, 2.25, 7.3], [3.57, 4.13, 7.05], [0.71, 2.0, 7.05], [0.01, 0.99, 8.8], [2.87, 5.14, 8.81], [3.57, 1.03, 8.85], [0.71, 5.1, 8.85], [0.0, 4.08, 10.64], [2.87, 2.05, 10.64], [3.56, 4.1, 10.61], [0.7, 2.03, 10.6], [0.01, 1.02, 12.38], [2.87, 5.11, 12.38], [3.57, 1.02, 12.38], [0.7, 5.11, 12.38], [0.01, 4.09, 14.15], [2.87, 2.04, 14.15], [3.57, 4.09, 14.15], [0.7, 2.04, 14.15], [0.01, 1.02, 15.92], [2.87, 5.11, 15.92], [3.57, 1.02, 15.92], [0.7, 5.11, 15.92], [0.01, 4.09, 17.69], [2.87, 2.04, 17.69], [3.57, 4.09, 17.69], [0.7, 2.04, 17.69], [0.01, 1.02, 19.46], [2.87, 5.11, 19.46], [3.57, 1.02, 19.46], [0.7, 5.11, 19.46], [0.01, 4.09, 21.24], [2.87, 2.04, 21.24], [3.57, 4.09, 21.24], [0.7, 2.04, 21.24], [0.01, 1.02, 23.01], [2.87, 5.11, 23.01], [3.57, 1.02, 23.01], [0.7, 5.11, 23.01], [0.01, 4.13, 24.79], [2.87, 2.15, 24.68], [3.56, 4.17, 24.82], [0.71, 2.08, 24.78], [0.05, 0.99, 26.56], [2.88, 5.09, 26.71], [3.64, 1.04, 26.32], [0.7, 5.09, 26.61], [5.69, 3.78, 28.17], [2.89, 1.98, 28.01], [3.59, 3.97, 28.42], [0.8, 1.79, 28.46], [5.6, 10.01, 7.3], [2.74, 8.38, 7.3], [3.57, 10.26, 7.05], [0.71, 8.13, 7.05], [0.01, 7.13, 8.8], [2.87, 11.27, 8.81], [3.57, 7.16, 8.85], [0.71, 11.23, 8.85], [0.0, 10.21, 10.64], [2.87, 8.19, 10.64], [3.56, 10.23, 10.61], [0.7, 8.16, 10.6], [0.01, 7.15, 12.38], [2.87, 11.24, 12.38], [3.57, 7.15, 12.38], [0.7, 11.24, 12.38], [0.01, 10.22, 14.15], [2.87, 8.18, 14.15], [3.57, 10.22, 14.15], [0.7, 8.18, 14.15], [0.01, 7.15, 15.92], [2.87, 11.24, 15.92], [3.57, 7.15, 15.92], [0.7, 11.24, 15.92], [0.01, 10.22, 17.69], [2.87, 8.18, 17.69], [3.57, 10.22, 17.69], [0.7, 8.18, 17.69], [0.01, 7.15, 19.46], [2.87, 11.24, 19.46], [3.57, 7.15, 19.46], [0.7, 11.24, 19.46], [0.01, 10.22, 21.24], [2.87, 8.18, 21.24], [3.57, 10.22, 21.24], [0.7, 8.18, 21.24], [0.01, 7.15, 23.01], [2.87, 11.24, 23.01], [3.57, 7.15, 23.01], [0.7, 11.24, 23.01], [5.71, 10.16, 24.74], [2.85, 8.11, 24.77], [3.55, 10.15, 24.69], [0.67, 8.1, 24.87], [0.01, 7.14, 26.78], [2.83, 11.33, 26.34], [3.56, 7.15, 26.6], [0.67, 11.22, 26.49], [5.52, 10.23, 28.21], [2.72, 8.54, 27.97], [3.45, 10.49, 28.11], [0.69, 8.29, 28.55], [4.0, 0.66, 48.95], [2.57, 2.77, 47.93], [5.2, 0.77, 47.7], [5.55, 2.66, 47.77], [4.07, 0.67, 46.28], [1.3, 0.65, 46.49], [5.41, 2.78, 44.95], [2.46, 0.81, 45.02], [2.58, 2.65, 45.02], [1.19, 0.67, 43.6], [4.05, 0.67, 43.58], [2.52, 2.77, 42.18], [5.32, 0.79, 42.18], [5.43, 2.65, 42.18], [4.05, 0.67, 40.79], [1.19, 0.67, 40.76], [5.38, 2.77, 39.36], [2.45, 0.79, 39.36], [2.57, 2.65, 39.37], [1.19, 0.67, 37.98], [4.05, 0.67, 37.95], [2.52, 2.77, 36.55], [5.32, 0.79, 36.55], [5.43, 2.65, 36.55], [4.06, 0.65, 35.17], [1.17, 0.65, 35.05], [5.35, 2.7, 33.82], [2.41, 0.75, 33.64], [2.56, 2.59, 33.7], [1.21, 0.67, 32.16], [4.07, 0.59, 32.3], [2.39, 2.88, 30.96], [5.16, 1.0, 30.86], [5.25, 2.77, 31.12], [3.83, 0.9, 29.68], [4.0, 4.75, 48.95], [2.57, 6.85, 47.93], [5.2, 4.86, 47.7], [5.55, 6.75, 47.77], [4.07, 4.76, 46.28], [1.3, 4.74, 46.49], [5.41, 6.86, 44.95], [2.46, 4.9, 45.02], [2.58, 6.74, 45.02], [1.19, 4.76, 43.6], [4.05, 4.76, 43.58], [2.52, 6.86, 42.18], [5.32, 4.88, 42.18], [5.43, 6.73, 42.18], [4.05, 4.76, 40.79], [1.19, 4.76, 40.76], [5.38, 6.86, 39.36], [2.45, 4.88, 39.36], [2.57, 6.73, 39.37], [1.19, 4.76, 37.98], [4.05, 4.76, 37.95], [2.52, 6.86, 36.55], [5.32, 4.88, 36.55], [5.43, 6.73, 36.55], [4.01, 4.75, 35.14], [1.17, 4.74, 35.18], [5.4, 6.94, 33.83], [2.53, 4.91, 33.83], [2.56, 6.71, 33.75], [0.99, 4.75, 32.53], [3.77, 4.74, 32.28], [2.38, 6.67, 30.82], [5.43, 4.88, 31.25], [5.34, 6.74, 31.17], [0.82, 4.76, 29.83], [4.0, 8.84, 48.95], [2.57, 10.94, 47.93], [5.2, 8.95, 47.7], [5.55, 10.84, 47.77], [4.07, 8.85, 46.28], [1.3, 8.83, 46.49], [5.41, 10.95, 44.95], [2.46, 8.99, 45.02], [2.58, 10.83, 45.02], [1.19, 8.84, 43.6], [4.05, 8.85, 43.58], [2.52, 10.95, 42.18], [5.32, 8.96, 42.18], [5.43, 10.82, 42.18], [4.05, 8.84, 40.79], [1.19, 8.85, 40.76], [5.38, 10.95, 39.36], [2.45, 8.96, 39.36], [2.57, 10.82, 39.37], [1.19, 8.84, 37.98], [4.05, 8.85, 37.95], [2.52, 10.95, 36.55], [5.32, 8.96, 36.55], [5.43, 10.82, 36.55], [4.04, 8.84, 35.19], [1.18, 8.85, 35.07], [5.39, 10.95, 33.69], [2.46, 9.01, 33.65], [2.55, 10.85, 33.69], [1.29, 8.78, 32.24], [4.12, 8.93, 32.42], [2.59, 10.93, 30.66], [5.19, 8.72, 30.9], [5.57, 10.58, 30.48], [3.77, 8.48, 29.87]], "relaxed_positions_A": [[5.6, 3.88, 7.3], [2.74, 2.25, 7.3], [3.57, 4.13, 7.05], [0.71, 2.0, 7.05], [0.01, 0.99, 8.8], [2.87, 5.14, 8.81], [3.57, 1.03, 8.85], [0.71, 5.1, 8.85], [0.0, 4.08, 10.64], [2.87, 2.05, 10.64], [3.56, 4.1, 10.61], [0.7, 2.03, 10.6], [0.01, 1.02, 12.38], [2.87, 5.11, 12.38], [3.57, 1.02, 12.38], [0.7, 5.11, 12.38], [0.01, 4.09, 14.15], [2.87, 2.04, 14.15], [3.57, 4.09, 14.15], [0.7, 2.04, 14.15], [0.01, 1.02, 15.92], [2.87, 5.11, 15.92], [3.57, 1.02, 15.92], [0.7, 5.11, 15.92], [0.01, 4.09, 17.69], [2.87, 2.04, 17.69], [3.57, 4.09, 17.69], [0.7, 2.04, 17.69], [0.01, 1.02, 19.46], [2.87, 5.11, 19.46], [3.57, 1.02, 19.46], [0.7, 5.11, 19.46], [0.01, 4.09, 21.24], [2.87, 2.04, 21.24], [3.57, 4.09, 21.24], [0.7, 2.04, 21.24], [0.01, 1.02, 23.01], [2.87, 5.11, 23.01], [3.57, 1.02, 23.01], [0.7, 5.11, 23.01], [0.01, 4.14, 24.8], [2.87, 2.16, 24.67], [3.57, 4.18, 24.82], [0.71, 2.08, 24.78], [0.05, 0.99, 26.56], [2.88, 5.08, 26.72], [3.64, 1.04, 26.31], [0.71, 5.08, 26.62], [5.69, 3.76, 28.17], [2.88, 1.97, 28.01], [3.59, 3.96, 28.43], [0.8, 1.77, 28.47], [5.6, 10.01, 7.3], [2.74, 8.38, 7.3], [3.57, 10.26, 7.05], [0.71, 8.13, 7.05], [0.01, 7.13, 8.8], [2.87, 11.27, 8.81], [3.57, 7.16, 8.85], [0.71, 11.23, 8.85], [0.0, 10.21, 10.64], [2.87, 8.19, 10.64], [3.56, 10.23, 10.61], [0.7, 8.16, 10.6], [0.01, 7.15, 12.38], [2.87, 11.24, 12.38], [3.57, 7.15, 12.38], [0.7, 11.24, 12.38], [0.01, 10.22, 14.15], [2.87, 8.18, 14.15], [3.57, 10.22, 14.15], [0.7, 8.18, 14.15], [0.01, 7.15, 15.92], [2.87, 11.24, 15.92], [3.57, 7.15, 15.92], [0.7, 11.24, 15.92], [0.01, 10.22, 17.69], [2.87, 8.18, 17.69], [3.57, 10.22, 17.69], [0.7, 8.18, 17.69], [0.01, 7.15, 19.46], [2.87, 11.24, 19.46], [3.57, 7.15, 19.46], [0.7, 11.24, 19.46], [0.01, 10.22, 21.24], [2.87, 8.18, 21.24], [3.57, 10.22, 21.24], [0.7, 8.18, 21.24], [0.01, 7.15, 23.01], [2.87, 11.24, 23.01], [3.57, 7.15, 23.01], [0.7, 11.24, 23.01], [5.71, 10.15, 24.75], [2.85, 8.1, 24.78], [3.55, 10.14, 24.7], [0.67, 8.09, 24.88], [0.0, 7.14, 26.79], [2.82, 11.34, 26.33], [3.56, 7.14, 26.62], [0.67, 11.21, 26.49], [5.51, 10.25, 28.21], [2.71, 8.56, 27.98], [3.44, 10.51, 28.11], [0.68, 8.3, 28.58], [4.0, 0.66, 48.93], [2.57, 2.77, 47.91], [5.2, 0.77, 47.68], [5.55, 2.66, 47.75], [4.07, 0.67, 46.27], [1.3, 0.65, 46.47], [5.41, 2.78, 44.94], [2.46, 0.81, 45.0], [2.58, 2.65, 45.0], [1.19, 0.67, 43.59], [4.05, 0.67, 43.56], [2.52, 2.77, 42.16], [5.32, 0.79, 42.16], [5.43, 2.65, 42.16], [4.05, 0.67, 40.77], [1.19, 0.67, 40.74], [5.38, 2.77, 39.35], [2.45, 0.79, 39.35], [2.57, 2.65, 39.35], [1.19, 0.67, 37.96], [4.05, 0.67, 37.93], [2.52, 2.77, 36.53], [5.32, 0.79, 36.53], [5.43, 2.65, 36.54], [4.05, 0.65, 35.16], [1.16, 0.64, 35.04], [5.34, 2.7, 33.81], [2.41, 0.75, 33.63], [2.55, 2.6, 33.7], [1.2, 0.67, 32.16], [4.07, 0.59, 32.3], [2.39, 2.88, 30.95], [5.16, 0.99, 30.85], [5.25, 2.78, 31.11], [3.82, 0.9, 29.68], [4.0, 4.75, 48.93], [2.57, 6.85, 47.91], [5.2, 4.86, 47.68], [5.55, 6.75, 47.75], [4.07, 4.76, 46.27], [1.3, 4.74, 46.47], [5.41, 6.86, 44.94], [2.46, 4.9, 45.0], [2.58, 6.74, 45.0], [1.19, 4.76, 43.59], [4.05, 4.76, 43.56], [2.52, 6.86, 42.16], [5.32, 4.88, 42.16], [5.43, 6.73, 42.16], [4.05, 4.76, 40.77], [1.19, 4.76, 40.74], [5.38, 6.86, 39.35], [2.45, 4.88, 39.35], [2.57, 6.73, 39.35], [1.19, 4.76, 37.96], [4.05, 4.76, 37.93], [2.52, 6.86, 36.53], [5.32, 4.88, 36.53], [5.43, 6.73, 36.54], [4.0, 4.75, 35.13], [1.15, 4.74, 35.18], [5.4, 6.94, 33.81], [2.52, 4.91, 33.81], [2.56, 6.72, 33.74], [0.98, 4.75, 32.52], [3.75, 4.74, 32.28], [2.38, 6.67, 30.83], [5.42, 4.87, 31.23], [5.32, 6.73, 31.16], [0.81, 4.77, 29.82], [4.0, 8.84, 48.93], [2.57, 10.94, 47.91], [5.2, 8.95, 47.68], [5.55, 10.84, 47.75], [4.07, 8.85, 46.27], [1.3, 8.83, 46.47], [5.41, 10.95, 44.94], [2.46, 8.99, 45.0], [2.58, 10.83, 45.0], [1.19, 8.84, 43.59], [4.05, 8.85, 43.56], [2.52, 10.95, 42.16], [5.32, 8.96, 42.16], [5.43, 10.82, 42.16], [4.05, 8.84, 40.77], [1.19, 8.85, 40.74], [5.38, 10.95, 39.35], [2.45, 8.96, 39.35], [2.57, 10.82, 39.35], [1.19, 8.84, 37.96], [4.05, 8.85, 37.93], [2.52, 10.95, 36.53], [5.32, 8.96, 36.53], [5.43, 10.82, 36.54], [4.03, 8.84, 35.18], [1.18, 8.85, 35.06], [5.39, 10.94, 33.66], [2.46, 9.01, 33.64], [2.55, 10.86, 33.68], [1.28, 8.78, 32.23], [4.12, 8.92, 32.42], [2.58, 10.93, 30.66], [5.19, 8.72, 30.88], [5.56, 10.59, 30.49], [3.76, 8.49, 29.87]], "largest_force_eV_per_A": 0.008}, "notes_on_the_results": {"warnings": ["r²SCAN all but closes InN's gap, so its edges are less sure.", "The slab of BaTiO₃ carries a field, by which its levels are put 0.21 eV lower at the interface than in its middle. The values are less sure for that.", "In the slab of BaTiO₃, the elements' potentials have shifted from the bulk's by amounts that differ by 0.26 eV, and their mean places its edges.", "BaTiO₃'s bare levels, and so the dipole, are those of its partly filled plane, and may be far from a real surface's. So may the line-up, where the crystals hardly bond.", "The joined cell has rearranged, moving an atom of O in BaTiO₃ by 2.5 Å, and another search could end elsewhere.", "Alone, the slab of BaTiO₃ has rearranged, moving an atom of O by 2.8 Å, much as in the joined cell. Its bare levels are that slab's, and the work is measured against it."]}, "run_times": ["structure search with the learned potential PET-MAD and D3 (209 atoms): 732 s on 16 vCPUs (AMD EPYC).", "r²SCAN+rVV10 potentials and edges of a bulk crystal in our DFT code, 2 runs (4 to 5 atoms): 4 to 8 s each on 16 vCPUs (AMD EPYC, Intel Xeon).", "HSE06 band edges of a bulk crystal in our DFT code, 2 runs (4 to 5 atoms): 6 s each on 16 vCPUs (AMD EPYC).", "r²SCAN+rVV10 relaxation of a slab in our DFT code, 3 runs (104 to 209 atoms): 110 to 1,035 s each on 16 vCPUs (AMD EPYC).", "r²SCAN+rVV10 single point of a slab in our DFT code, 3 runs (104 to 209 atoms): 49 to 322 s each on 16 vCPUs (AMD EPYC, Intel Xeon)."]}